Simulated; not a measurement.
{"material": "P-4m2 AlInAs₂(001) [zincblende (100)] on Fm-3m GeTe(100)", "family": "junctions of semiconductors and insulators", "design": {"substrate": "GeTe Fm-3m", "film": "AlInAs2", "fit": 1}, "method": "One abrupt interface between two stoichiometric slabs in vacuum, at 0 K, with the film strained to the substrate. Indices are on the axes of each space group's standard setting. Each crystal was relaxed beforehand in r²SCAN+rVV10 in VASP. The learned potential PET-MAD ranked its faces and endings, and with D3 chose the arrangement, and but for magnetic metals and some other magnets set the film's thinning and inner displacements and each slab's far face, which DFT holds as they are. r²SCAN+rVV10 in our DFT code (PAW, 480 eV, dipole correction) relaxed up to 6 Å on each side of the interface, and the same atoms of each slab alone, for up to three pairs of endings. The values are those of the pair with the highest work of separation less the cost of its two cuts, which is the potential's less what the bare slabs gain in DFT. Band edges are those of the unstrained bulk crystals in HSE06, plus any spin–orbit shift from r²SCAN in VASP, lined up by the atoms' potentials in each slab's middle, and followed to the interface along any field there.", "check_against_measurements": {"summary": "The valence offsets were compared with published measurements on 103 pairs, whatever face was measured, and the conduction offsets on 40, many of them derived from measured gaps. They were 0.91 and 0.93 eV off (root mean square). Half of the valence offsets were within 0.38 eV, but 19 missed by over 1 eV, and the worst by 3.9 eV. Sorted afterwards, those with a face that is said to be made neutral by a partly filled plane, or with a warning of a field, did no better than predicting no change, and those with a gap of over 6 eV were about 1.2 eV off. The work and the dipole are unchecked. About a fifth of the library was added after this comparison: most of its magnets, ordered alloys and semimetals, every crystal of over 24 atoms, and those with Pr, Nd or a noble gas.", "properties": {"valence offset": {"bar": "missed, with a mean error in a change of 0.92 eV, against a bar of 0.35 and 1.76 for predicting no change", "least_change_taken_as_resolved": "0.95 eV"}, "conduction offset": {"bar": "missed, with a mean error in a change of 0.70 eV, against a bar of 0.35 and 1.42 for predicting no change", "least_change_taken_as_resolved": "0.95 eV"}}}, "warnings": ["Spin–orbit coupling may close or invert GeTe's gap, which these edges don't allow for, so they may be out by a few tenths of an eV.", "Under this face, AlInAs₂'s ordered cell has planes with unlike shares of In and Al, where a random alloy's are alike. So its bare levels and the values belong to this ordering and ending, and needn't be the alloy's.", "AlInAs₂ is a small ordered cell, which stands for a crystal whose mixed atoms are usually disordered. Its gap and band edges may differ from a random one's by a few tenths of an eV.", "Nothing tests how far the two crystals would react in time, or whether this interface could be grown. Other faces, endings or oxygen contents can give very different values."], "caution": "Some of these results are doubtful; see the notes after them.", "substrate": {"formula": "GeTe", "space_group": "Fm-3m", "lattice_lengths_A": [5.945, 5.945, 5.945], "face": "(100)", "cells_in_the_ending": 1, "outer_planes_before_relaxing": "GeTe, GeTe at 3.0 Å", "on_the_relaxed_bare_face": "each element's outermost atom lies at a depth of 0.0 Å for Te and 0.2 Å for Ge", "hse06_gap_eV": 0.28, "r2scan_rvv10_gap_without_spin_orbit_coupling_eV": 0.12, "spin_orbit_coupling_included": true, "bare_ionisation_energy_eV": 4.33, "bare_electron_affinity_eV": 4.04}, "film": {"formula": "AlInAs2", "space_group": "P-4m2", "lattice_lengths_A": [4.14, 4.14, 5.898], "face": "(001)", "cells_in_the_ending": 2, "outer_planes_before_relaxing": "In, As₂ at 1.6 Å, Al₂ at 2.9 Å", "on_the_relaxed_bare_face": "each element's outermost atom lies at a depth of 0.0 Å for In, 0.3 Å for As and 1.7 Å for Al", "note": "The lattice lengths are the unstrained crystal's, and the bare levels the strained film's.", "hse06_gap_eV": 1.4, "r2scan_rvv10_gap_without_spin_orbit_coupling_eV": 1.22, "spin_orbit_coupling_included": true, "bare_ionisation_energy_eV": 5.0, "bare_electron_affinity_eV": 3.61}, "fit": "2 cells of AlInAs₂(001) on 2 of GeTe(100), with [110] along [001], in 35.3 Å² and 64 atoms; the film is strained by +1.5% and +1.5% in the plane and −1.7% along its normal", "values": {"valence_offset_eV": -1.01, "conduction_offset_eV": 0.11, "work_of_separation_J_per_m2": 0.78, "shortest_distance_across_A": 2.77, "interface_dipole_eV": -0.33, "alignment": "between types I and II, as the two conduction edges are nearly level"}, "standard_errors": {}, "definitions": {"valence_offset_eV": "The film's valence edge less the substrate's.", "conduction_offset_eV": "The film's conduction edge less the substrate's.", "work_of_separation_J_per_m2": "The energy to part the interface into two relaxed slabs, with the film still strained.", "shortest_distance_across_A": "The shortest distance between an atom of the substrate and one of the film.", "interface_dipole_eV": "How far joining raises the film's levels against the substrate's, from where a common vacuum level puts them."}, "search": ["the learned potential PET-MAD, with D3's dispersion, relaxed 32 placings, and has a work of separation of 0.72 J/m² for this one", "GeTe ends, before relaxing and in one cell of its face, in GeTe, GeTe at 3.0 Å", "AlInAs₂(001) is made neutral by a partly filled outer plane, and ends, before relaxing and in 2 cells of its face, in In, As₂ at 1.6 Å, Al₂ at 2.9 Å", "AlInAs₂'s indices are on its ordered cell's axes, and its (001) is the (100) face of its parent zincblende"], "other_endings": [], "bonding": "shortest distance across 2.77 Å (As–Ge, the film's atom first); contacts within 1.17 times their covalent radii and 0.7 Å of both atoms' shortest: As–Ge 5.7 per nm² at 2.77–2.79 Å, In–Te 5.7 per nm² at 3.02–3.05 Å", "structure": {"cell_A": [[4.204, 4.204, 0.0], [-4.204, 4.204, 0.0], [0.0, 0.0, 57.6]], "symbols": "Ge Te Ge Te Ge Te Ge Te Ge Te Ge Te Ge Te Ge Te Ge Te Ge Te Ge Te Ge Te Ge Te Ge Te Ge Te Ge Te In As As Al Al As As In In As As Al Al As As In In As As Al Al As As In In As As Al Al As As In", "substrate_atoms": 32, "positions_from_the_learned_potential_A": [[2.1, 2.27, 6.93], [0.0, 8.29, 6.76], [-0.0, 0.09, 9.59], [-2.1, 6.2, 9.71], [2.1, 2.1, 12.73], [0.0, 0.0, 12.73], [0.0, 0.0, 15.71], [2.1, 2.1, 15.71], [2.1, 2.1, 18.68], [0.0, 0.0, 18.68], [0.0, 0.0, 21.65], [2.1, 2.1, 21.65], [1.89, 2.13, 24.64], [-4.16, 4.18, 24.62], [-0.04, 8.1, 27.73], [2.05, 2.1, 27.58], [-2.1, 2.27, 6.93], [0.0, 4.08, 6.76], [-0.0, 4.3, 9.59], [2.1, 6.2, 9.71], [2.1, 6.31, 12.73], [0.0, 4.2, 12.73], [-0.0, 4.2, 15.71], [2.1, 6.31, 15.71], [2.1, 6.31, 18.68], [-0.0, 4.2, 18.68], [-0.0, 4.2, 21.65], [2.1, 6.31, 21.65], [-2.09, 2.27, 24.6], [0.01, 4.17, 24.62], [-0.03, 4.52, 27.73], [-2.1, 2.1, 27.58], [-0.04, 6.31, 50.84], [1.7, 2.12, 50.65], [-1.77, 2.12, 50.66], [2.07, 4.22, 49.25], [-2.14, 4.22, 49.25], [4.17, 4.2, 47.9], [-0.04, 4.23, 47.9], [-0.04, 6.32, 46.33], [-0.04, 2.11, 46.33], [2.06, 2.11, 44.76], [2.06, 6.32, 44.76], [2.06, 4.21, 43.43], [-2.14, 4.21, 43.43], [4.16, 4.21, 42.11], [-0.04, 4.21, 42.11], [-0.04, 6.32, 40.53], [-0.04, 2.11, 40.53], [2.06, 2.11, 38.96], [2.06, 6.32, 38.96], [2.06, 4.21, 37.64], [-2.14, 4.21, 37.64], [4.16, 4.21, 36.31], [-0.04, 4.21, 36.31], [-0.04, 6.32, 34.74], [-0.04, 2.11, 34.74], [2.04, 2.11, 33.15], [2.09, 6.32, 33.15], [2.06, 4.21, 31.82], [-2.14, 4.22, 31.83], [-0.04, 8.04, 30.47], [-0.04, 4.59, 30.47], [-0.05, 2.11, 29.87]], "relaxed_positions_A": [[2.1, 2.27, 6.93], [0.0, 8.29, 6.76], [-0.0, 0.09, 9.59], [-2.1, 6.2, 9.71], [2.1, 2.1, 12.73], [0.0, 0.0, 12.73], [0.0, 0.0, 15.71], [2.1, 2.1, 15.71], [2.1, 2.1, 18.68], [0.0, 0.0, 18.68], [0.0, 0.0, 21.65], [2.1, 2.1, 21.65], [1.88, 2.16, 24.59], [-4.19, 4.16, 24.63], [-0.03, 8.11, 27.73], [2.02, 2.09, 27.61], [-2.1, 2.27, 6.93], [0.0, 4.08, 6.76], [-0.0, 4.3, 9.59], [2.1, 6.2, 9.71], [2.1, 6.31, 12.73], [0.0, 4.2, 12.73], [0.0, 4.2, 15.71], [2.1, 6.31, 15.71], [2.1, 6.31, 18.68], [0.0, 4.2, 18.68], [0.0, 4.2, 21.65], [2.1, 6.31, 21.65], [-2.1, 2.28, 24.56], [0.0, 4.21, 24.63], [-0.03, 4.52, 27.75], [-2.05, 2.09, 27.61], [-0.03, 6.31, 50.87], [1.7, 2.11, 50.68], [-1.76, 2.11, 50.68], [2.08, 4.21, 49.28], [-2.13, 4.21, 49.28], [4.18, 4.19, 47.93], [-0.03, 4.22, 47.93], [-0.03, 6.31, 46.36], [-0.03, 2.11, 46.36], [2.07, 2.11, 44.79], [2.07, 6.31, 44.79], [2.07, 4.21, 43.46], [-2.13, 4.21, 43.46], [4.17, 4.21, 42.14], [-0.03, 4.21, 42.14], [-0.03, 6.31, 40.56], [-0.03, 2.11, 40.56], [2.07, 2.11, 38.99], [2.07, 6.31, 38.99], [2.07, 4.21, 37.66], [-2.13, 4.21, 37.66], [4.17, 4.21, 36.34], [-0.03, 4.21, 36.34], [-0.03, 6.31, 34.77], [-0.03, 2.11, 34.77], [2.05, 2.1, 33.19], [2.09, 6.31, 33.19], [2.08, 4.21, 31.86], [-2.13, 4.21, 31.85], [-0.03, 8.04, 30.52], [-0.03, 4.57, 30.52], [-0.03, 2.1, 29.86]], "largest_force_eV_per_A": 0.021}, "notes_on_the_results": {"known_limit": "Our DFT code often warns that a k-mesh, which is shifted off Γ, lacks the crystal's symmetry. For 107 bulk crystals with that warning, the HSE06 gaps were within 0.1 eV of VASP's. Its effect on the slabs is untested. ", "warnings": ["AlInAs₂'s bare levels, and so the dipole, are those of its partly filled plane, and may be far from a real surface's. So may the line-up, where the crystals hardly bond.", "Alone, the slab of AlInAs₂ has rearranged, moving an atom of In by 1.2 Å, much as in the joined cell. Its bare levels are that slab's, and the work is measured against it."]}, "run_times": ["structure search with the learned potential PET-MAD and D3 (64 atoms): 127 s on 16 vCPUs (AMD EPYC).", "r²SCAN+rVV10 potentials and edges of a bulk crystal in our DFT code, 2 runs (2 to 4 atoms): 3 to 4 s each on 16 vCPUs (AMD EPYC).", "HSE06 band edges of a bulk crystal in our DFT code, 2 runs (2 to 4 atoms): 5 to 7 s each on 16 vCPUs (AMD EPYC).", "r²SCAN+rVV10 relaxation of a slab in our DFT code, 3 runs (32 to 64 atoms): 45 to 171 s each on 16 vCPUs (AMD EPYC, Intel Xeon).", "r²SCAN+rVV10 single point of a slab in our DFT code, 3 runs (32 to 64 atoms): 20 to 90 s each on 16 vCPUs (AMD EPYC, Intel Xeon)."]}